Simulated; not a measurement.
{"formula": "Fr2NaGdCl6", "space_group": "Fm-3m", "property": "effective masses", "method": {"name": "r²SCAN+rVV10 without spin–orbit coupling or phonons, as the bare bands' conductivity masses, averaged over each edge's carriers at 300 K", "program": "The DFT code and BoltzTraP2 26.3.1", "known_error": "We have no test on magnets or on bands as narrow as its electrons', whose masses depend strongly on the functional, and whose real carriers often hop as small polarons."}, "notes": ["The distance to the next band is the least at one k-point, among the states within 0.1 eV of the edge.", "A density-of-states mass is that of one band with both spins which would hold as many carriers.", "Spin–orbit coupling on its heavy atoms can change the masses markedly.", "Spin–orbit coupling splits a degenerate valence top, and in our tests on nine cubic crystals made the holes' density-of-states mass 1.8 times lighter.", "The moments are held in their order, which a real crystal may have lost at 300 K. Another order, even of nearly the same energy, can halve or double a heavy mass.", "Values are capped at 50 mₑ. A heavier mass is only rough, and the interpolation's noise can make it far too light.", "The remaining notes are on the crystal's structure and ground state.", "Nearly all the compounds of Fr from which the hull is built are copies of like elements' compounds, so a missing competing phase is likelier than usual.", "The gap of a halide in r²SCAN+rVV10 is typically 25 to 35% too narrow, by our tests.", "With spin–orbit coupling a gap in r²SCAN+rVV10 is usually too narrow, so it needn't be nearer the real one than the gap without.", "r²SCAN+rVV10 can choose the wrong magnetic order, or give one to a crystal that really has none."], "caution": "Some of these results are doubtful; see the notes after them.", "values": {"electron_mass_mₑ": "over 50", "electron_density_of_states_mass_mₑ": 26, "effective_density_of_conduction_states_at_300_K_per_cm3": 3.3e+21, "conduction_bottom_at": "Γ", "distance_to_the_next_conduction_band_of_its_spin_eV": 0.06, "distance_to_the_conduction_bottom_of_the_other_spin_eV": 1.01, "hole_mass_mₑ": 2.6, "hole_density_of_states_mass_mₑ": 9.6, "effective_density_of_valence_states_at_300_K_per_cm3": 7.4e+20, "valence_top_at": "Γ", "distance_to_the_next_valence_band_of_its_spin_eV": 0.0, "distance_to_the_valence_top_of_the_other_spin_eV": 0.0}, "structure": {"cell": {"a": 10.749}, "sites": [["Fr", "8c", 0.25, 0.25, 0.25], ["Na", "4a", 0, 0, 0], ["Gd", "4b", 0.5, 0.5, 0.5], ["Cl", "24e", 0.2532, 0, 0]], "relaxed_in": "r²SCAN+rVV10", "starting_structure": "a guess, made by putting other elements into another crystal's structure, with its cell estimated from like compounds, by learned potentials and a fit to DFT's volumes"}, "ground_state": {"method": "r²SCAN+rVV10", "program": "dft", "energy_above_hull_meV_per_atom": 0, "magnetic_order": "ferromagnetic", "kind_of_order_is_decided_in_this_method": false}, "notes_on_the_results": {"notes": ["Electrons, whose edge lies at Γ: 2100 mₑ in all directions. Their density-of-states mass, that of one band with both spins which would hold as many carriers as all their valleys do, is 25.7 mₑ. At the edge's own wavevector, the next band of its spin lies 0.08 eV higher. Among the states within 0.1 eV of the edge, that vertical distance falls to about 0.06 eV. The other spin's edge lies about 1.01 eV higher.", "Three bands of one spin meet at the valence top, to within 5 meV.", "HSE06 puts the conduction bottom in the other spin, so the electrons' masses may differ from these.", "The conduction bottom is probably gadolinium's empty 4f level, as it chiefly was in 161 of the 162 similar crystals with such heavy electrons whose edges we analysed. The electrons' masses then depend strongly on where that level falls, and in one repeat a second code's was nearly three times as heavy.", "The remaining notes are on the crystal's structure and ground state.", "The magnetic order is undecided, since the lowest states are too close to rank with confidence. The spins lie 7.6 Å or more apart and hardly couple, so they would be paramagnetic at all but the lowest temperatures."]}, "run_times": {"this_property": ["r²SCAN+rVV10 single point with band energies, 5 runs (10 atoms, 128 k-points, spin-polarised): from 16 s (bands at 16 k-points) to 46 s (bands at 320 k-points) on 16 vCPUs, summing to 2.8 min.", "r²SCAN+rVV10 single point with band energies, 2 runs (10 atoms, 128 k-points, spin-polarised): 36 s (bands at 1 k-point) and 40 s (bands at 12 k-points) on 4 vCPUs (AMD EPYC).", "BoltzTraP2, band interpolation and Boltzmann transport (10 atoms, 20 bands, 219 irreducible k-points): 15 s on 4 vCPUs (AMD EPYC).", "Together these used 51 vCPU-minutes."]}}